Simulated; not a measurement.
{"series": "Diffusion of O along the (10-13)[1-210] symmetric tilt boundary of metals", "what_changes": "the host", "about": "These values are gathered from the members' own records, and the series may have further members that aren't given here. A pair of members is compared in the methods that have both. The methods disagree on it if two put it in opposite orders, each by more than any stated margin, and it's otherwise too close to tell if one is within that margin. Signs are counted likewise. A percentage is null where the mean size is within the margin. Agreement between methods doesn't show that they're right.", "quantities": [{"quantity": "activation energy in the easiest direction, in eV", "methods_and_checks": [{"for": ["Co (hcp)"], "about": "Each activation energy counts from the lowest state in its own cell, so a boundary that binds the mover can have a higher one than the crystal and still carry more. H, B, C, N and O were made to travel only as interstitials. This sort missed its lab check, of activation energies in metals. Differences between guests in one metal were off by 0.41 eV, or 148% of their measured size. Differences between metals' self-diffusion were off by 0.50 eV, or 54% of their measured size. Most guests' measurements are of the triple product, which includes segregation, and were compared with the route's top over the guest in the perfect crystal. The median of three of our higher-energy boundaries stood for a polycrystal. Each was taken in its easiest direction, though a real polycrystal needs the harder ones too."}, {"for": ["Ru (hcp)"], "about": "r²SCAN forms and saddles in the DFT code, from a learned potential's search, with the other methods as single points on those structures, scaled to their own lattices. They're at 0 K, with one defect in a small periodic cell. Each activation energy counts from the lowest state in its own cell, so a boundary that binds the mover can have a higher one than the crystal and still carry more. H, B, C, N and O were made to travel only as interstitials. This sort missed its lab check, of activation energies in metals. Differences between guests in one metal were off by 0.41 eV, or 148% of their measured size. Differences between metals' self-diffusion were off by 0.50 eV, or 54% of their measured size. Most guests' measurements are of the triple product, which includes segregation, and were compared with the route's top over the guest in the perfect crystal. The median of three of our higher-energy boundaries stood for a polycrystal. Each was taken in its easiest direction, though a real polycrystal needs the harder ones too."}], "members": [{"member": "Co (hcp)"}, {"member": "Ru (hcp)", "r²SCAN": 0.6, "PBEsol": 0.61, "RPBE": 0.46}]}, {"quantity": "segregation energy of the lowest state, in eV (negative where it's bound)", "methods_and_checks": [{"for": ["Co (hcp)"], "about": "Each activation energy counts from the lowest state in its own cell, so a boundary that binds the mover can have a higher one than the crystal and still carry more. H, B, C, N and O were made to travel only as interstitials. This sort missed its lab check, of activation energies in metals. Differences between guests in one metal were off by 0.41 eV, or 148% of their measured size. Differences between metals' self-diffusion were off by 0.50 eV, or 54% of their measured size. Most guests' measurements are of the triple product, which includes segregation, and were compared with the route's top over the guest in the perfect crystal. The median of three of our higher-energy boundaries stood for a polycrystal. Each was taken in its easiest direction, though a real polycrystal needs the harder ones too."}, {"for": ["Ru (hcp)"], "about": "r²SCAN forms and saddles in the DFT code, from a learned potential's search, with the other methods as single points on those structures, scaled to their own lattices. They're at 0 K, with one defect in a small periodic cell. Each activation energy counts from the lowest state in its own cell, so a boundary that binds the mover can have a higher one than the crystal and still carry more. H, B, C, N and O were made to travel only as interstitials. This sort missed its lab check, of activation energies in metals. Differences between guests in one metal were off by 0.41 eV, or 148% of their measured size. Differences between metals' self-diffusion were off by 0.50 eV, or 54% of their measured size. Most guests' measurements are of the triple product, which includes segregation, and were compared with the route's top over the guest in the perfect crystal. The median of three of our higher-energy boundaries stood for a polycrystal. Each was taken in its easiest direction, though a real polycrystal needs the harder ones too."}], "members": [{"member": "Co (hcp)"}, {"member": "Ru (hcp)", "r²SCAN": -1.08, "PBEsol": -1.16, "RPBE": -0.97}]}, {"quantity": "activation energy in the easiest direction less the perfect crystal's, in eV", "methods_and_checks": [{"for": ["Co (hcp)"], "about": "Each activation energy counts from the lowest state in its own cell, so a boundary that binds the mover can have a higher one than the crystal and still carry more. H, B, C, N and O were made to travel only as interstitials. This sort missed its lab check, of activation energies in metals. Differences between guests in one metal were off by 0.41 eV, or 148% of their measured size. Differences between metals' self-diffusion were off by 0.50 eV, or 54% of their measured size. Most guests' measurements are of the triple product, which includes segregation, and were compared with the route's top over the guest in the perfect crystal. The median of three of our higher-energy boundaries stood for a polycrystal. Each was taken in its easiest direction, though a real polycrystal needs the harder ones too."}, {"for": ["Ru (hcp)"], "about": "r²SCAN forms and saddles in the DFT code, from a learned potential's search, with the other methods as single points on those structures, scaled to their own lattices. They're at 0 K, with one defect in a small periodic cell. Each activation energy counts from the lowest state in its own cell, so a boundary that binds the mover can have a higher one than the crystal and still carry more. H, B, C, N and O were made to travel only as interstitials. This sort missed its lab check, of activation energies in metals. Differences between guests in one metal were off by 0.41 eV, or 148% of their measured size. Differences between metals' self-diffusion were off by 0.50 eV, or 54% of their measured size. Most guests' measurements are of the triple product, which includes segregation, and were compared with the route's top over the guest in the perfect crystal. The median of three of our higher-energy boundaries stood for a polycrystal. Each was taken in its easiest direction, though a real polycrystal needs the harder ones too."}], "members": [{"member": "Co (hcp)"}, {"member": "Ru (hcp)", "r²SCAN": -0.53, "PBEsol": -0.43, "RPBE": -0.53}]}, {"quantity": "activation energy of that mover's dilute flux in the easiest direction less the perfect crystal's, in eV (with the segregation energy counted)", "methods_and_checks": [{"for": ["Co (hcp)"], "about": "Each activation energy counts from the lowest state in its own cell, so a boundary that binds the mover can have a higher one than the crystal and still carry more. H, B, C, N and O were made to travel only as interstitials. This sort missed its lab check, of activation energies in metals. Differences between guests in one metal were off by 0.41 eV, or 148% of their measured size. Differences between metals' self-diffusion were off by 0.50 eV, or 54% of their measured size. Most guests' measurements are of the triple product, which includes segregation, and were compared with the route's top over the guest in the perfect crystal. The median of three of our higher-energy boundaries stood for a polycrystal. Each was taken in its easiest direction, though a real polycrystal needs the harder ones too."}, {"for": ["Ru (hcp)"], "about": "r²SCAN forms and saddles in the DFT code, from a learned potential's search, with the other methods as single points on those structures, scaled to their own lattices. They're at 0 K, with one defect in a small periodic cell. Each activation energy counts from the lowest state in its own cell, so a boundary that binds the mover can have a higher one than the crystal and still carry more. H, B, C, N and O were made to travel only as interstitials. This sort missed its lab check, of activation energies in metals. Differences between guests in one metal were off by 0.41 eV, or 148% of their measured size. Differences between metals' self-diffusion were off by 0.50 eV, or 54% of their measured size. Most guests' measurements are of the triple product, which includes segregation, and were compared with the route's top over the guest in the perfect crystal. The median of three of our higher-energy boundaries stood for a polycrystal. Each was taken in its easiest direction, though a real polycrystal needs the harder ones too."}], "members": [{"member": "Co (hcp)"}, {"member": "Ru (hcp)", "r²SCAN": -1.61, "PBEsol": -1.59, "RPBE": -1.49}]}]}